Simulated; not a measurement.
{"material": "P4/mmm PdHg(110) on P-4m2 AlGaAs₂(100) [zincblende (110)]", "family": "metals on semiconductors and insulators", "design": {"substrate": "AlGaAs2", "film": "PdHg", "fit": 1}, "method": "One abrupt interface between two stoichiometric slabs in vacuum, at 0 K, with the film strained to the substrate. Indices are on the axes of each space group's standard setting. Each crystal was relaxed beforehand in r²SCAN+rVV10 in VASP. The learned potential PET-MAD ranked its faces and endings, and with D3 chose the arrangement, and but for magnetic metals and some other magnets set the film's thinning and inner displacements and each slab's far face, which DFT holds as they are. r²SCAN+rVV10 in our DFT code (PAW, 480 eV, dipole correction) relaxed up to 6 Å on each side of the interface, and the same atoms of each slab alone, for up to three pairs of endings. The values are those of the pair with the highest work of separation less the cost of its two cuts, which is the potential's less what the bare slabs gain in DFT. Band edges are those of the unstrained bulk crystals in HSE06, plus any spin–orbit shift from r²SCAN in VASP, lined up by the atoms' potentials in each slab's middle, and followed to the interface along any field there.", "check_against_measurements": {"summary": "The barriers were compared with published measurements on 249 pairs, whatever face was measured and with a pair's two barriers related by its measured gap, and were 0.45 eV off for electrons and 0.53 for holes (root mean square), with the largest misses on wide gaps. Their differences between two substrates under one metal beat predicting none, though for electrons only narrowly without the gaps of over 5 eV, but those between two metals on one substrate didn't: they were 0.44 eV off against 0.38, though 70% of those measured at 0.2 eV or more had the right sign. The works were compared with those of 62 pairs, mostly from liquid drops on ceramics or glass and then raised by 28% (the median by which the solid metals' calculated surface energies exceed their liquids' measured surface tensions), and were 0.76 J/m² too high on average, most of all on nitrides, SiC and diamond, and their differences were worse than predicting none (1.04 against 0.54 J/m²). The dipole is unchecked. Where two metals' barriers were calculated to differ by 0.65 eV or more, the measured difference was typically a third of that, so a ranking of metals is the calculation's, and may not hold in real contacts. The 25 electron barriers that were calculated at 0.6 eV or less, with 1.5 eV or more for holes, were 0.5 eV too low on average. About a fifth of the library was added after this comparison: most of its magnets, ordered alloys and semimetals, every crystal of over 24 atoms, and those with Pr, Nd or a noble gas. Eleven electron barriers with those metals, seven of them Cr's, were then 0.77 eV off, or 0.43 without Cr on BN, which was 2.2 eV too low. Three more were stopped unfinished.", "properties": {"electron barrier": {"bar": "missed, with an error in a change of substrate of 0.63 eV, against a bar of 0.40 and 1.31 for predicting no change", "least_change_taken_as_resolved": "0.65 eV"}, "hole barrier": {"bar": "missed, with an error in a change of substrate of 0.80 eV, against a bar of 0.40 and 1.71 for predicting no change", "least_change_taken_as_resolved": "0.8 eV"}}, "failed": {"a barrier's change between two metals on one substrate": "an error of 0.44 eV, against a bar of 0.40 and 0.38 for predicting no change", "work of separation": "an error in a change of 1.04 J/m², against a bar of 0.45 and 0.54 for predicting no change"}}, "known_limit": "Against measurements of liquid metals on crystals with a gap, this method's works of separation did worse than predicting no change. They are those of ideal, clean faces, and can be many times the measured ones, above all on diamond, SiC and nitrides.", "warnings": ["Under this face, AlGaAs₂'s ordered cell has planes with unlike shares of Ga and Al, where a random alloy's are alike. So its bare levels and the values belong to this ordering and ending, and needn't be the alloy's.", "AlGaAs₂ is a small ordered cell, which stands for a crystal whose mixed atoms are usually disordered. Its gap and band edges may differ from a random one's by a few tenths of an eV.", "Nothing tests how far the two crystals would react in time, or whether this interface could be grown. Other faces, endings or oxygen contents can give very different values."], "caution": "Some of these results are doubtful; see the notes after them.", "substrate": {"formula": "AlGaAs2", "space_group": "P-4m2", "lattice_lengths_A": [3.996, 3.996, 5.672], "face": "(100)", "cells_in_the_ending": 1, "outer_planes_before_relaxing": "AlAs, GaAs at 2.0 Å", "on_the_relaxed_bare_face": "each element's outermost atom lies at a depth of 0.0 Å for As, 0.7 Å for Al and 2.1 Å for Ga", "hse06_gap_eV": 1.75, "r2scan_rvv10_gap_without_spin_orbit_coupling_eV": 1.46, "spin_orbit_coupling_included": true, "bare_ionisation_energy_eV": 5.41, "bare_electron_affinity_eV": 3.66}, "film": {"formula": "PdHg", "space_group": "P4/mmm", "lattice_lengths_A": [3.03, 3.03, 3.791], "face": "(110)", "cells_in_the_ending": 1, "outer_planes_before_relaxing": "PdHg, PdHg at 2.1 Å", "on_the_relaxed_bare_face": "each element's outermost atom lies at a depth of 0.0 Å for Hg and 0.3 Å for Pd", "note": "The lattice lengths are the unstrained crystal's, and the bare levels the strained film's.", "bare_work_function_eV": 4.49}, "fit": "7 cells of PdHg(110) on 5 of AlGaAs₂(100), with [1-11] along [001], in 113.3 Å² and 204 atoms; the film is strained by +1.1% and −1.4% in the plane and +0.4% along its normal", "values": {"electron_barrier_eV": 1.05, "hole_barrier_eV": 0.7, "work_of_separation_J_per_m2": 1.24, "shortest_distance_across_A": 2.44, "interface_dipole_eV": -0.23}, "standard_errors": {}, "definitions": {"electron_barrier_eV": "The substrate's conduction edge less the Fermi level.", "hole_barrier_eV": "The Fermi level less the substrate's valence edge.", "work_of_separation_J_per_m2": "The energy to part the interface into two relaxed slabs, with the film still strained.", "shortest_distance_across_A": "The shortest distance between an atom of the substrate and one of the film.", "interface_dipole_eV": "How far joining raises the film's levels against the substrate's, from where a common vacuum level puts them."}, "search": ["the learned potential PET-MAD, with D3's dispersion, relaxed 32 placings of 2 pairs of endings, and has a work of separation of 1.21 J/m² for this one", "AlGaAs₂ ends, before relaxing and in one cell of its face, in AlAs, GaAs at 2.0 Å", "PdHg ends, before relaxing and in one cell of its face, in PdHg, PdHg at 2.1 Å", "AlGaAs₂'s indices are on its ordered cell's axes, and its (100) is the (110) face of its parent zincblende", "PdHg's (110) is (100) on the fcc-like axes that are often used for it"], "other_endings": ["in the same DFT with AlGaAs₂ ending in GaAs, AlAs at 2.0 Å, which ranks 0.20 J/m² behind: electron barrier 0.97 eV, hole barrier 0.78 eV, dipole −0.24 eV and work of separation 1.04 J/m², with a bare ionisation energy of 5.51 eV for AlGaAs₂ and Pd–Ga nearest across (its joined cell's furthest atom, of Hg, moved 0.58 Å)"], "bonding": "shortest distance across 2.44 Å (Pd–Al, the film's atom first); contacts within 1.17 times their covalent radii and 0.7 Å of both atoms' shortest: Pd–Al 6.2 per nm² at 2.44–2.77 Å, Pd–As 6.2 per nm² at 2.50–2.87 Å, Hg–Al 3.5 per nm² at 2.68–2.88 Å, Hg–As 2.6 per nm² at 2.72–2.82 Å", "structure": {"cell_A": [[0.0, 5.672, 0.0], [-19.98, 0.0, 0.0], [0.0, 0.0, 50.4]], "symbols": "Ga As Al As Ga As Al As Ga As Al As Ga As Al As Ga As Al As Ga As Al As Ga As Al As Ga As Al As Ga As Al As Ga As Al As Ga As Al As Ga As Al As Ga As Al As Ga As Al As Ga As Al As Ga As Al As Ga As Al As Ga As Al As Ga As Al As Ga As Al As Ga As Al As Ga As Al As Ga As Al As Ga As Al As Ga As Al As Ga As Al As Ga As Al As Ga As Al As Ga As Al As Ga As Al As Pd Hg Pd Hg Pd Hg Pd Hg Pd Hg Pd Hg Pd Hg Pd Hg Pd Hg Pd Hg Pd Hg Pd Hg Pd Hg Pd Hg Pd Hg Pd Hg Pd Hg Pd Hg Pd Hg Pd Hg Pd Hg Pd Hg Pd Hg Pd Hg Pd Hg Pd Hg Pd Hg Pd Hg Pd Hg Pd Hg Pd Hg Pd Hg Pd Hg Pd Hg Pd Hg Pd Hg Pd Hg Pd Hg Pd Hg Pd Hg Pd Hg Pd Hg", "substrate_atoms": 120, "positions_from_the_learned_potential_A": [[-15.99, 5.25, 8.23], [-13.99, 4.08, 7.54], [-13.99, 2.85, 9.67], [-15.99, 1.43, 9.79], [-15.98, 5.65, 11.79], [-13.98, 4.22, 11.74], [-13.99, 2.84, 13.76], [-15.98, 1.42, 13.76], [-15.98, 0.0, 15.76], [-13.99, 4.25, 15.76], [-13.99, 2.84, 17.76], [-15.98, 1.42, 17.76], [-15.98, 0.0, 19.76], [-13.99, 4.25, 19.76], [-13.99, 2.84, 21.76], [-15.98, 1.42, 21.76], [-15.98, 0.0, 23.75], [-13.99, 4.25, 23.75], [-14.01, 2.85, 25.75], [-15.99, 1.41, 25.78], [-16.1, 0.0, 27.81], [-14.01, 4.38, 27.7], [-14.09, 2.87, 29.54], [-16.07, 1.48, 29.81], [-11.99, 5.25, 8.23], [-9.99, 4.08, 7.54], [-9.99, 2.85, 9.67], [-11.99, 1.43, 9.79], [-11.98, 5.65, 11.79], [-9.99, 4.22, 11.74], [-9.99, 2.84, 13.76], [-11.99, 1.42, 13.76], [-11.99, 0.0, 15.76], [-9.99, 4.25, 15.76], [-9.99, 2.84, 17.76], [-11.99, 1.42, 17.76], [-11.99, 0.0, 19.76], [-9.99, 4.25, 19.76], [-9.99, 2.84, 21.76], [-11.99, 1.42, 21.76], [-11.99, 0.0, 23.75], [-9.99, 4.25, 23.75], [-9.99, 2.87, 25.76], [-11.99, 1.46, 25.76], [-11.96, 0.04, 27.75], [-9.98, 4.3, 27.77], [-9.95, 2.82, 29.7], [-12.05, 1.49, 29.79], [-7.99, 5.25, 8.23], [-6.0, 4.08, 7.54], [-5.99, 2.85, 9.67], [-7.99, 1.43, 9.79], [-7.99, 5.65, 11.79], [-5.99, 4.22, 11.74], [-5.99, 2.84, 13.76], [-7.99, 1.42, 13.76], [-7.99, 0.0, 15.76], [-5.99, 4.25, 15.76], [-5.99, 2.84, 17.76], [-7.99, 1.42, 17.76], [-7.99, 0.0, 19.76], [-5.99, 4.25, 19.76], [-5.99, 2.84, 21.76], [-7.99, 1.42, 21.76], [-7.99, 0.0, 23.75], [-5.99, 4.25, 23.75], [-5.97, 2.85, 25.77], [-7.99, 1.46, 25.73], [-7.96, 0.02, 27.7], [-5.97, 4.29, 27.76], [-6.01, 2.94, 29.8], [-7.97, 1.38, 29.7], [-4.0, 5.25, 8.23], [-2.0, 4.08, 7.54], [-2.0, 2.85, 9.67], [-4.0, 1.43, 9.79], [-3.99, 5.65, 11.79], [-2.0, 4.22, 11.74], [-2.0, 2.84, 13.76], [-4.0, 1.42, 13.76], [-4.0, 0.0, 15.76], [-2.0, 4.25, 15.76], [-2.0, 2.84, 17.76], [-4.0, 1.42, 17.76], [-4.0, 0.0, 19.76], [-2.0, 4.25, 19.76], [-2.0, 2.84, 21.76], [-4.0, 1.42, 21.76], [-4.0, 0.0, 23.75], [-2.0, 4.25, 23.75], [-2.04, 2.81, 25.73], [-4.01, 1.38, 25.78], [-3.93, 5.65, 27.82], [-1.99, 4.16, 27.74], [-1.66, 2.82, 29.81], [-3.92, 1.59, 29.69], [-0.0, 5.25, 8.23], [-17.98, 4.08, 7.54], [-17.98, 2.85, 9.67], [-0.0, 1.43, 9.79], [-19.98, 5.65, 11.79], [-17.98, 4.22, 11.74], [-17.98, 2.84, 13.76], [0.0, 1.42, 13.76], [0.0, 0.0, 15.76], [-17.98, 4.25, 15.76], [-17.98, 2.84, 17.76], [0.0, 1.42, 17.76], [0.0, 0.0, 19.76], [-17.98, 4.25, 19.76], [-17.98, 2.84, 21.76], [0.0, 1.42, 21.76], [0.0, 0.0, 23.75], [-17.98, 4.25, 23.75], [-17.96, 2.81, 25.73], [-0.0, 1.45, 25.69], [-0.01, 5.53, 27.51], [-18.0, 4.15, 27.76], [-18.31, 2.89, 29.89], [-19.97, 0.99, 29.62], [-6.91, 2.18, 42.51], [-9.77, 1.78, 42.86], [-8.34, 0.56, 40.53], [-8.34, 3.4, 40.51], [-6.92, 2.18, 38.38], [-9.77, 1.77, 38.39], [-8.36, 0.54, 36.28], [-8.37, 3.38, 36.24], [-6.92, 2.17, 34.14], [-9.77, 1.73, 34.13], [-8.34, 0.58, 32.04], [-8.29, 3.5, 31.86], [-9.77, 4.61, 42.51], [-12.62, 4.21, 42.86], [-11.2, 2.99, 40.53], [-11.2, 0.15, 40.51], [-9.77, 4.61, 38.38], [-12.63, 4.2, 38.39], [-11.21, 2.97, 36.25], [-11.22, 0.12, 36.24], [-9.81, 4.57, 34.08], [-12.64, 4.08, 34.0], [-11.06, 2.82, 31.93], [-11.13, 5.57, 31.81], [-15.48, 3.8, 42.51], [-18.33, 3.4, 42.86], [-16.9, 2.18, 40.53], [-16.91, 5.02, 40.51], [-15.48, 3.8, 38.38], [-18.34, 3.39, 38.39], [-16.88, 2.19, 36.26], [-16.87, 5.04, 36.26], [-15.49, 3.82, 34.16], [-18.32, 3.51, 34.13], [-16.93, 2.39, 32.0], [-17.4, 5.18, 31.69], [-12.62, 1.37, 42.51], [-15.48, 0.97, 42.86], [-14.05, 5.42, 40.53], [-14.05, 2.58, 40.51], [-12.63, 1.36, 38.38], [-15.48, 0.96, 38.39], [-14.04, 5.4, 36.19], [-14.04, 2.55, 36.22], [-12.58, 1.29, 34.08], [-15.42, 0.99, 33.94], [-14.01, 1.54, 31.61], [-14.41, 4.45, 31.62], [-1.21, 2.99, 42.51], [-4.06, 2.59, 42.86], [-2.63, 1.37, 40.53], [-2.63, 4.21, 40.51], [-1.21, 2.99, 38.38], [-4.06, 2.58, 38.39], [-2.62, 1.37, 36.25], [-2.65, 4.22, 36.27], [-1.29, 3.04, 34.18], [-4.07, 2.57, 34.13], [-2.66, 1.59, 31.92], [-2.82, 4.45, 31.75], [-18.33, 0.56, 42.51], [-1.21, 0.15, 42.86], [-19.76, 4.61, 40.53], [-19.76, 1.77, 40.51], [-18.34, 0.55, 38.38], [-1.21, 0.15, 38.39], [-19.78, 4.65, 36.23], [-19.76, 1.81, 36.25], [-18.26, 0.63, 34.19], [-1.2, 0.14, 34.01], [-0.09, 4.5, 31.17], [-19.77, 1.91, 32.2], [-4.06, 5.42, 42.51], [-6.91, 5.02, 42.86], [-5.49, 3.8, 40.53], [-5.49, 0.96, 40.51], [-4.06, 5.42, 38.38], [-6.92, 5.01, 38.39], [-5.5, 3.8, 36.27], [-5.48, 0.96, 36.26], [-4.04, 5.41, 34.13], [-6.94, 5.02, 34.16], [-5.54, 3.73, 32.09], [-5.53, 0.83, 31.88]], "relaxed_positions_A": [[-15.99, 5.25, 8.23], [-13.99, 4.08, 7.54], [-13.99, 2.85, 9.67], [-15.99, 1.43, 9.79], [-15.98, 5.65, 11.79], [-13.98, 4.22, 11.74], [-13.99, 2.84, 13.76], [-15.98, 1.42, 13.76], [-15.98, 0.0, 15.76], [-13.99, 4.25, 15.76], [-13.99, 2.84, 17.76], [-15.98, 1.42, 17.76], [-15.98, 0.0, 19.76], [-13.99, 4.25, 19.76], [-13.99, 2.84, 21.76], [-15.98, 1.42, 21.76], [-15.98, 0.0, 23.75], [-13.99, 4.25, 23.75], [-14.0, 2.84, 25.76], [-15.98, 1.4, 25.77], [-16.1, -0.0, 27.8], [-14.02, 4.36, 27.71], [-14.11, 2.86, 29.58], [-16.11, 1.47, 29.78], [-11.99, 5.25, 8.23], [-9.99, 4.08, 7.54], [-9.99, 2.85, 9.67], [-11.99, 1.43, 9.79], [-11.98, 5.65, 11.79], [-9.99, 4.22, 11.74], [-9.99, 2.84, 13.76], [-11.99, 1.42, 13.76], [-11.99, 0.0, 15.76], [-9.99, 4.25, 15.76], [-9.99, 2.84, 17.76], [-11.99, 1.42, 17.76], [-11.99, 0.0, 19.76], [-9.99, 4.25, 19.76], [-9.99, 2.84, 21.76], [-11.99, 1.42, 21.76], [-11.99, 0.0, 23.75], [-9.99, 4.25, 23.75], [-10.0, 2.86, 25.77], [-11.99, 1.45, 25.76], [-11.98, 0.03, 27.76], [-9.99, 4.3, 27.77], [-9.98, 2.83, 29.7], [-12.06, 1.51, 29.78], [-7.99, 5.25, 8.23], [-6.0, 4.08, 7.54], [-5.99, 2.85, 9.67], [-7.99, 1.43, 9.79], [-7.99, 5.65, 11.79], [-5.99, 4.22, 11.74], [-5.99, 2.84, 13.76], [-7.99, 1.42, 13.76], [-7.99, 0.0, 15.76], [-5.99, 4.25, 15.76], [-5.99, 2.84, 17.76], [-7.99, 1.42, 17.76], [-7.99, 0.0, 19.76], [-5.99, 4.25, 19.76], [-5.99, 2.84, 21.76], [-7.99, 1.42, 21.76], [-7.99, 0.0, 23.75], [-5.99, 4.25, 23.75], [-5.98, 2.85, 25.78], [-7.99, 1.46, 25.73], [-7.98, 0.03, 27.7], [-5.99, 4.3, 27.78], [-6.02, 2.95, 29.82], [-7.98, 1.42, 29.7], [-4.0, 5.25, 8.23], [-2.0, 4.08, 7.54], [-2.0, 2.85, 9.67], [-4.0, 1.43, 9.79], [-3.99, 5.65, 11.79], [-2.0, 4.22, 11.74], [-2.0, 2.84, 13.76], [-4.0, 1.42, 13.76], [-4.0, 0.0, 15.76], [-2.0, 4.25, 15.76], [-2.0, 2.84, 17.76], [-4.0, 1.42, 17.76], [-4.0, 0.0, 19.76], [-2.0, 4.25, 19.76], [-2.0, 2.84, 21.76], [-4.0, 1.42, 21.76], [-4.0, 0.0, 23.75], [-2.0, 4.25, 23.75], [-2.05, 2.81, 25.74], [-4.01, 1.38, 25.78], [-3.96, 5.67, 27.83], [-2.01, 4.18, 27.74], [-1.68, 2.84, 29.8], [-3.93, 1.64, 29.67], [-0.0, 5.25, 8.23], [-17.98, 4.08, 7.54], [-17.98, 2.85, 9.67], [-0.0, 1.43, 9.79], [-19.98, 5.65, 11.79], [-17.98, 4.22, 11.74], [-17.98, 2.84, 13.76], [0.0, 1.42, 13.76], [0.0, 0.0, 15.76], [-17.98, 4.25, 15.76], [-17.98, 2.84, 17.76], [0.0, 1.42, 17.76], [0.0, 0.0, 19.76], [-17.98, 4.25, 19.76], [-17.98, 2.84, 21.76], [0.0, 1.42, 21.76], [0.0, 0.0, 23.75], [-17.98, 4.25, 23.75], [-17.96, 2.81, 25.73], [-0.01, 1.44, 25.69], [-0.01, 5.54, 27.52], [-18.01, 4.15, 27.76], [-18.27, 2.88, 29.88], [-20.01, 1.03, 29.62], [-6.9, 2.17, 42.5], [-9.76, 1.77, 42.84], [-8.33, 0.55, 40.51], [-8.33, 3.38, 40.49], [-6.91, 2.16, 38.36], [-9.76, 1.76, 38.37], [-8.37, 0.53, 36.26], [-8.36, 3.37, 36.22], [-6.9, 2.16, 34.15], [-9.74, 1.69, 34.08], [-8.25, 0.5, 32.01], [-8.27, 3.43, 31.92], [-9.76, 4.6, 42.5], [-12.61, 4.2, 42.84], [-11.19, 2.98, 40.51], [-11.19, 0.14, 40.49], [-9.76, 4.6, 38.36], [-12.62, 4.19, 38.37], [-11.18, 2.94, 36.23], [-11.2, 0.09, 36.23], [-9.83, 4.54, 34.07], [-12.65, 4.07, 34.01], [-11.08, 2.88, 31.95], [-11.12, 5.63, 31.82], [-15.47, 3.79, 42.5], [-18.32, 3.39, 42.84], [-16.89, 2.17, 40.51], [-16.9, 5.01, 40.49], [-15.47, 3.79, 38.36], [-18.32, 3.38, 38.37], [-16.86, 2.18, 36.26], [-16.86, 5.03, 36.26], [-15.45, 3.8, 34.19], [-18.29, 3.52, 34.14], [-16.87, 2.46, 32.01], [-17.43, 5.22, 31.71], [-12.61, 1.36, 42.5], [-15.47, 0.95, 42.84], [-14.04, 5.41, 40.51], [-14.04, 2.57, 40.49], [-12.62, 1.35, 38.36], [-15.47, 0.95, 38.37], [-14.03, 5.39, 36.2], [-14.02, 2.53, 36.22], [-12.55, 1.25, 34.11], [-15.42, 0.96, 33.94], [-13.96, 1.63, 31.68], [-14.42, 4.52, 31.65], [-1.2, 2.98, 42.5], [-4.05, 2.58, 42.84], [-2.62, 1.36, 40.51], [-2.62, 4.2, 40.49], [-1.2, 2.97, 38.36], [-4.05, 2.57, 38.37], [-2.61, 1.37, 36.23], [-2.63, 4.22, 36.25], [-1.26, 3.05, 34.16], [-4.05, 2.57, 34.11], [-2.58, 1.57, 31.91], [-2.82, 4.41, 31.83], [-18.32, 0.55, 42.5], [-1.2, 0.14, 42.84], [-19.75, 4.6, 40.51], [-19.75, 1.76, 40.49], [-18.33, 0.54, 38.36], [-1.2, 0.14, 38.37], [-19.77, 4.65, 36.22], [-19.75, 1.8, 36.24], [-18.26, 0.63, 34.2], [-1.16, 0.15, 34.0], [-0.12, 4.53, 31.15], [-19.7, 1.94, 32.2], [-4.05, 5.41, 42.5], [-6.9, 5.01, 42.84], [-5.48, 3.79, 40.51], [-5.48, 0.95, 40.49], [-4.05, 5.41, 38.36], [-6.91, 5.0, 38.37], [-5.48, 3.78, 36.26], [-5.47, 0.96, 36.25], [-4.03, 5.42, 34.15], [-6.92, 5.02, 34.17], [-5.55, 3.76, 32.1], [-5.46, 0.85, 31.9]], "largest_force_eV_per_A": 0.024}, "notes_on_the_results": {"warnings": ["The joined cell has rearranged, moving an atom of Hg in PdHg by 2.0 Å, and another search could end elsewhere."]}, "run_times": ["structure search with the learned potential PET-MAD and D3 (204 atoms): 390 s on 16 vCPUs (AMD EPYC).", "r²SCAN+rVV10 potentials and edges of a bulk crystal in our DFT code (4 atoms): 7 s on 16 vCPUs (Intel Xeon).", "HSE06 band edges of a bulk crystal in our DFT code (4 atoms): 9 s on 16 vCPUs (AMD EPYC).", "r²SCAN+rVV10 relaxation of a slab in our DFT code, 5 runs (84 to 204 atoms): 249 to 7,410 s each on 16 vCPUs (Intel Xeon).", "r²SCAN+rVV10 single point of a slab in our DFT code, 2 runs (204 atoms): 367 to 536 s each on 60 vCPUs (Intel Xeon).", "r²SCAN+rVV10 single point of a slab in our DFT code, 3 runs (84 to 120 atoms): 210 to 323 s each on 16 vCPUs (Intel Xeon)."]}